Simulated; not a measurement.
{"series": "Selective deposition: MoCl₅ [molybdenum pentachloride] on a layer of Et₂S [diethyl sulfide] on each surface", "what_changes": "the surface", "about": "These values are gathered from the members' own records, and the series may have further members that aren't given here. A pair of members is compared in the methods that have both. The methods disagree on it if two put it in opposite orders, each by more than any stated margin, and it's otherwise too close to tell if one is within that margin. Signs are counted likewise. A percentage is null where the mean size is within the margin. Agreement between methods doesn't show that they're right.", "quantities": [{"quantity": "the whole precursor's adsorption energy on the full layer, in eV", "methods_and_checks": ["Plane-wave PAW DFT on slabs in the DFT code. Learned potentials proposed the structures, r²SCAN+rVV10 converged them, and any other method is a single point on those. Energies have no zero-point terms. Each member has the fastest of its searched reactions, by transition-state theory at 250 °C and 10 Pa, so the sort can change along the series. A product can fall back until its by-product leaves, or until a further step uses it up, which is assumed to take a second. An H atom that splits off an arriving molecule on a metal is assumed not to return. The layer is one packing in a small periodic cell, on an ideal slab, and a missing molecule repeats in every cell. A real layer has a range of gaps, and boundaries and dirt, and can spread aside to make room. A co-reactant can also change it, as by hydrolysing a silane's remaining ligands. So these numbers don't say whether a real film grows. No barrier in a layer has been checked against a measurement. Forty cases on layers were searched again, from another seed and with twice the effort. In r²SCAN+rVV10, 76 bound states moved by 0.06 eV on average (5% of the binding), and three were lower by 0.2 to 0.9 eV. 126 reactions' tops moved by 0.15 eV (13% of their mean distance from the gas's level): 12 were lower by 0.2 to 1.3 eV, and 14 higher by 0.2 to 1.0. So the fastest rate at 250 °C moved over a hundredfold on 17 of 75 faces. Both searches share their potentials and their rules for sites, and can miss the same path. These are calculated steps on ideal slabs, and no forecast of whether or where a film grows, even where the methods agree. A rule that we built on such steps called 22 of 50 published cases of selective deposition rightly (44%), where always saying “no selectivity” gets 25."], "members": [{"member": "bare Mo(110)", "r²SCAN+rVV10": -4.88, "rev-vdW-DF2": -4.31, "optB88-vdW": -4.32}, {"member": "bare TiN(100)", "r²SCAN+rVV10": -3.63, "rev-vdW-DF2": -2.94, "optB88-vdW": -3.25}, {"member": "bare W(110)", "r²SCAN+rVV10": -3.96, "rev-vdW-DF2": -3.5, "optB88-vdW": -3.55}], "agreement": {"margin": 0.1, "all methods": {"on_each_member's_sign": {"agree": 3, "disagree": 0}, "on_each_pair's_order": {"agree": 3, "disagree": 0}}, "rev-vdW-DF2 against r²SCAN+rVV10": {"on_each_member's_sign": {"agree": 3, "disagree": 0}, "on_each_pair's_order": {"agree": 3, "disagree": 0}, "mean_difference": 0.573, "mean_absolute_difference_as_percent_of_the_mean_size": 13.8, "mean_absolute_difference_in_changes_between_members_as_percent_of_their_mean_size": 18.4}, "optB88-vdW against r²SCAN+rVV10": {"on_each_member's_sign": {"agree": 3, "disagree": 0}, "on_each_pair's_order": {"agree": 3, "disagree": 0}, "mean_difference": 0.45, "mean_absolute_difference_as_percent_of_the_mean_size": 10.8, "mean_absolute_difference_in_changes_between_members_as_percent_of_their_mean_size": 14.4}}}, {"quantity": "the whole precursor's adsorption energy on the layer with one molecule missing, in eV", "methods_and_checks": ["Plane-wave PAW DFT on slabs in the DFT code. Learned potentials proposed the structures, r²SCAN+rVV10 converged them, and any other method is a single point on those. Energies have no zero-point terms. Each member has the fastest of its searched reactions, by transition-state theory at 250 °C and 10 Pa, so the sort can change along the series. A product can fall back until its by-product leaves, or until a further step uses it up, which is assumed to take a second. An H atom that splits off an arriving molecule on a metal is assumed not to return. The layer is one packing in a small periodic cell, on an ideal slab, and a missing molecule repeats in every cell. A real layer has a range of gaps, and boundaries and dirt, and can spread aside to make room. A co-reactant can also change it, as by hydrolysing a silane's remaining ligands. So these numbers don't say whether a real film grows. No barrier in a layer has been checked against a measurement. Forty cases on layers were searched again, from another seed and with twice the effort. In r²SCAN+rVV10, 76 bound states moved by 0.06 eV on average (5% of the binding), and three were lower by 0.2 to 0.9 eV. 126 reactions' tops moved by 0.15 eV (13% of their mean distance from the gas's level): 12 were lower by 0.2 to 1.3 eV, and 14 higher by 0.2 to 1.0. So the fastest rate at 250 °C moved over a hundredfold on 17 of 75 faces. Both searches share their potentials and their rules for sites, and can miss the same path. These are calculated steps on ideal slabs, and no forecast of whether or where a film grows, even where the methods agree. A rule that we built on such steps called 22 of 50 published cases of selective deposition rightly (44%), where always saying “no selectivity” gets 25."], "members": [{"member": "bare Mo(110)", "r²SCAN+rVV10": -6.62, "rev-vdW-DF2": -6.08, "optB88-vdW": -6.17}, {"member": "bare TiN(100)", "r²SCAN+rVV10": -5.46, "rev-vdW-DF2": -4.74, "optB88-vdW": -4.91}, {"member": "bare W(110)", "r²SCAN+rVV10": -6.03, "rev-vdW-DF2": -5.61, "optB88-vdW": -5.79}], "agreement": {"margin": 0.1, "all methods": {"on_each_member's_sign": {"agree": 3, "disagree": 0}, "on_each_pair's_order": {"agree": 3, "disagree": 0}}, "rev-vdW-DF2 against r²SCAN+rVV10": {"on_each_member's_sign": {"agree": 3, "disagree": 0}, "on_each_pair's_order": {"agree": 3, "disagree": 0}, "mean_difference": 0.56, "mean_absolute_difference_as_percent_of_the_mean_size": 9.3, "mean_absolute_difference_in_changes_between_members_as_percent_of_their_mean_size": 25.9}, "optB88-vdW against r²SCAN+rVV10": {"on_each_member's_sign": {"agree": 3, "disagree": 0}, "on_each_pair's_order": {"agree": 3, "disagree": 0}, "mean_difference": 0.413, "mean_absolute_difference_as_percent_of_the_mean_size": 6.8, "mean_absolute_difference_in_changes_between_members_as_percent_of_their_mean_size": 26.7}}}]}